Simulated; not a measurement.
{"title": "C dissolved in Ta₂N, between its sites and at its vacancies", "series": ["C in conducting nitrides, at vacancies", "C in conducting nitrides, between the sites", "Light impurities in Ta₂N, at N vacancies", "Light impurities in Ta₂N, at Ta vacancies", "Light impurities in Ta₂N, between the sites"], "method": "Plane-wave PAW DFT in VASP 6.6.1, in a neutral periodic cell of the ideal crystal, of fixed size, with no spin–orbit coupling. The supercells have no spin, though PBEsol tested the guest's main structures for a moment. The learned potentials PET-OMat-S 1.0 and PET-MAD-S 1.6 proposed structures and shaped the optimiser's steps, and give none of the values. r²SCAN relaxed them with quicker settings: a coarse 2×2×2 k-mesh, a smearing of 0.2 eV, a cutoff of 400 eV, and softer PAW datasets, some with fewer semicore shells. Those also gave the guest's force constants, by central differences with the host held still. Its final energies are single points at 500 eV, with the recommended or harder datasets, on a 5×5×5 mesh in the coarse mesh's density (Harris's energy), extrapolated from a smearing of 0.1 eV to none. For those each structure was given any symmetry that it had within 0.1 Å, and stretched to those datasets' lattice, which was relaxed at 800 eV. r²SCAN+rVV10, PBEsol and RPBE gave single points at those structures on the coarse mesh, stretched to each one's own lattice (for r²SCAN+rVV10 only to first order, by the pressure), and take r²SCAN's correction for the mesh and its force constants. Each relaxed its own gases and elements.", "search": "Each potential relaxed the guest from starts all over the crystal and within 2.8 Å of each vacancy, and shook the lowest forms. Forms with a neighbour of another element in the vacancy, and the guest at that neighbour's site, were also sought. r²SCAN screened the unlike low ones by single points, and relaxed the likeliest. A lower form can be missed, and the guest meets no other defect or guest. Twenty random cases were searched again, harder and from another seed but with the same potentials. They gave no lower interstitial, and one trap that was 0.04 eV lower. ", "definitions": "A solution energy is that of putting one guest atom in the crystal, in the lowest form found, and is positive where that costs energy. It's static unless it has the zero-point energies, of the guest and the gas alone. At a vacancy the guest may take the empty site or lie beside it, and the removed atom joins its own pure element (N₂ gas; body-centred cubic Ta), so those energies are lower in a crystal that is poor in that element, and the sites are not for one equilibrium. A binding energy is that gained when an interstitial guest meets a vacancy that is already there. A solubility is the guests per host atom in equilibrium with 1 bar of each named gas, for an ideal gas and guests that don't meet. Above about −2 it only says how far the guest's activity must fall for the solution to be dilute, and any compound that the guest forms with the host would cap it. Values at a temperature count the guest's own harmonic vibrations and its equivalent places, but not the host's vibrations, expansion, melting or changes of phase, which can be worth a decade or two. A relaxation volume is the defect's swelling of the crystal at a fixed shape: the rise in the cell's pressure times its volume, over the bulk modulus for an even scaling of the perfect crystal. A free crystal's can differ much where the crystal is anisotropic or its atoms shift under pressure, and a small one even in sign. The strain energy is roughly what the even swelling would release, and hasn't been taken off.", "known_errors": "We found no sound measurement for this sort of guest and host, so these values are unchecked. In tests, a still finer mesh moved solution and binding energies by up to 0.07 eV (6%) in eight cases, harder datasets at 600 eV by up to 0.04 eV (1%) in six, and a self-consistent density moved five solution energies by up to 0.03 eV (1%). Seventeen metals' vacancies were within 3% of a second program's. The fine mesh's own correction can be 0.6 eV (20 to 60%), so the other methods, which borrow it, aren't wholly independent. The cell's size wasn't tested. Relaxation volumes come from the coarse mesh, and were up to 12% off for five interstitials, and probably about 20% for copper's vacancy, though one doubtful test gave 50%.", "doubts": ["Some of these results are doubtful; see the notes after them."], "host": {"name": "Ta₂N", "structure": "ε-Fe₂N type, a hexagonal metal with half its octahedral holes filled", "space_group": "P-31m (162)", "r²SCAN lattice constants, Å": [5.297, 5.297, 4.936], "r²SCAN bulk modulus, under a uniform stretch with no relaxation, GPa": 302, "supercell": "108 sites, about 12 Å or more from their images", "formation energy, eV per atom": {"r²SCAN": -1.01, "r²SCAN+rVV10": -1.06, "PBEsol": -1.05, "RPBE": -0.78}, "r²SCAN mean Bader charges, e": {"Ta": 0.9, "N": -1.81}}, "forms": {"as an interstitial": {"solution energy, eV": {"from diamond": {"static": {"r²SCAN": -0.35, "r²SCAN+rVV10": -0.36, "PBEsol": -0.3, "RPBE": -0.24}}, "from CH₄, leaving H₂": {"static": {"r²SCAN": 1.0, "r²SCAN+rVV10": 0.86, "PBEsol": 0.99, "RPBE": 1.21}, "with zero-point energies": {"r²SCAN": 0.46, "r²SCAN+rVV10": 0.32, "PBEsol": 0.46, "RPBE": 0.69}}}, "agreement": "r²SCAN, r²SCAN+rVV10, PBEsol and RPBE put the static solution energy from diamond from -0.36 to -0.24 eV, a spread of 34% of r²SCAN's value.", "log₁₀ of the solubility in this form": {"under CH₄ and H₂": {"100 °C": {"r²SCAN": -3.1, "r²SCAN+rVV10": -1.1, "PBEsol": -3.0, "RPBE": -6.1}, "400 °C": {"r²SCAN": 0.6, "r²SCAN+rVV10": 1.7, "PBEsol": 0.7, "RPBE": -1.0}, "800 °C": {"r²SCAN": 2.6, "r²SCAN+rVV10": 3.3, "PBEsol": 2.6, "RPBE": 1.6}}}, "r²SCAN's lowest form": {"form": "The guest is on a site of N, 0.02 Å from its centre. An atom of N (4.0 Å from the guest) lies off the sites, or shares one.", "guest's nearest atoms' distances, Å": {"Ta": [2.15, 2.15, 2.17, 2.17, 2.17, 2.17]}, "guest's Bader charge, e": -1.98, "guest's Bader volume, Å³": 10.6, "quanta of the guest's vibrations, meV": [82, 83, 86], "relaxation volume, Å³": 4.1, "strain energy of the fixed cell, eV": 0.01, "atoms around the guest (x y z from it, Å)": "Ta 0.86 1.55 1.21; Ta -0.91 -1.52 -1.24; Ta 0.90 -1.51 1.27; Ta 1.77 -0.03 -1.26; Ta -0.87 1.52 -1.28; Ta -1.76 -0.02 1.28; N -2.66 -1.52 0.02; N 2.65 -1.53 0.02; N 0.00 3.07 -0.10"}, "other low forms": [{"static energy over that form, eV": {"r²SCAN": 0.07, "r²SCAN+rVV10": 0.07, "PBEsol": 0.06, "RPBE": 0.07}, "in r²SCAN": {"form": "The guest lies 2.14 Å from the nearest site, which is one of Ta. Sites with no atom of their own within 0.7 Å: N (2.5 Å from the guest), N (2.5 Å from the guest). An atom of N (4.8 Å from the guest) lies off the sites, or shares one. An atom of N (4.8 Å from the guest) lies off the sites, or shares one.", "guest's nearest atoms' distances, Å": {"Ta": [2.17, 2.17, 2.17, 2.17, 2.17, 2.17]}, "guest's Bader charge, e": -1.97, "guest's Bader volume, Å³": 10.6, "quanta of the guest's vibrations, meV": [82, 84, 84], "relaxation volume, Å³": 3.8, "strain energy of the fixed cell, eV": 0.01, "atoms around the guest (x y z from it, Å)": "Ta 0.88 -1.53 -1.25; Ta 0.89 1.53 -1.25; Ta -1.77 0.00 -1.25; Ta 1.77 0.00 1.25; Ta -0.89 1.53 1.25; Ta -0.88 -1.53 1.25; N 0.00 -3.05 0.00; N -2.64 1.52 0.00; N 2.64 1.52 0.00"}}, {"static energy over that form, eV": {"r²SCAN": 0.1, "r²SCAN+rVV10": 0.1, "PBEsol": 0.07, "RPBE": 0.07}, "in r²SCAN": {"form": "The guest is on a site of N, 0.04 Å from its centre. An atom of N (3.0 Å from the guest) lies off the sites, or shares one.", "guest's nearest atoms' distances, Å": {"Ta": [2.15, 2.15, 2.16, 2.16, 2.17, 2.17]}, "guest's Bader charge, e": -2.02, "guest's Bader volume, Å³": 10.6, "quanta of the guest's vibrations, meV": [83, 86, 87], "relaxation volume, Å³": 4.3, "strain energy of the fixed cell, eV": 0.01, "atoms around the guest (x y z from it, Å)": "Ta 1.78 -0.03 1.21; Ta -0.87 1.51 1.27; Ta 0.87 1.51 -1.27; Ta -1.78 -0.03 -1.21; Ta -0.89 -1.56 1.22; Ta 0.89 -1.56 -1.22; N 0.00 3.03 0.00; Ta 1.75 3.02 1.27"}}]}, "at the N vacancy": {"site": "N has 2 kinds of site, and its lowest vacancy found is on the Wyckoff site 2d with or without the guest.", "lone vacancy's formation energy, eV": {"r²SCAN": 3.34, "r²SCAN+rVV10": 3.51, "PBEsol": 3.45, "RPBE": 2.59}, "solution energy, with the making of the vacancy, eV": {"from diamond": {"static": {"r²SCAN": 0.75, "r²SCAN+rVV10": 0.9, "PBEsol": 1.01, "RPBE": 0.25}}, "from CH₄, leaving H₂": {"static": {"r²SCAN": 2.1, "r²SCAN+rVV10": 2.12, "PBEsol": 2.31, "RPBE": 1.69}, "with zero-point energies": {"r²SCAN": 1.56, "r²SCAN+rVV10": 1.58, "PBEsol": 1.78, "RPBE": 1.17}}}, "binding energy, eV": {"static": {"r²SCAN": 2.24, "r²SCAN+rVV10": 2.25, "PBEsol": 2.13, "RPBE": 2.1}, "with zero-point energies": {"r²SCAN": 2.24, "r²SCAN+rVV10": 2.25, "PBEsol": 2.13, "RPBE": 2.1}}, "agreement": "r²SCAN, r²SCAN+rVV10, PBEsol and RPBE put the static binding energy from 2.10 to 2.25 eV, a spread of 7% of r²SCAN's value.", "log₁₀ of the vacancies per host atom that would trap half of the guests": {"100 °C": {"r²SCAN": -30.1, "r²SCAN+rVV10": -30.2, "PBEsol": -28.7, "RPBE": -28.2}, "400 °C": {"r²SCAN": -16.6, "r²SCAN+rVV10": -16.7, "PBEsol": -15.8, "RPBE": -15.5}, "800 °C": {"r²SCAN": -10.3, "r²SCAN+rVV10": -10.3, "PBEsol": -9.8, "RPBE": -9.6}}, "in r²SCAN": {"form": "The guest is on a site of N, 0.0 Å from its centre.", "guest's nearest atoms' distances, Å": {"Ta": [2.17, 2.17, 2.17, 2.17, 2.17, 2.17]}, "guest's Bader charge, e": -1.98, "guest's Bader volume, Å³": 10.6, "quanta of the guest's vibrations, meV": [83, 84, 84], "relaxation volume, Å³": 1.1, "strain energy of the fixed cell, eV": 0.0, "atoms around the guest (x y z from it, Å)": "Ta -1.76 -0.02 1.26; Ta -0.90 -1.52 -1.26; Ta -0.87 1.54 -1.26; Ta 0.87 1.54 1.26; Ta 0.90 -1.52 1.26; Ta 1.76 -0.02 -1.26; N 0.00 3.07 0.00; N -2.66 -1.53 0.00; N 2.66 -1.53 0.00"}}, "at the Ta vacancy": {"lone vacancy's formation energy, eV": {"r²SCAN": 2.47, "r²SCAN+rVV10": 2.65, "PBEsol": 2.73, "RPBE": 2.2}, "solution energy, with the making of the vacancy, eV": {"from diamond": {"static": {"r²SCAN": 1.94, "r²SCAN+rVV10": 2.11, "PBEsol": 2.31, "RPBE": 1.78}}, "from CH₄, leaving H₂": {"static": {"r²SCAN": 3.28, "r²SCAN+rVV10": 3.33, "PBEsol": 3.6, "RPBE": 3.23}, "with zero-point energies": {"r²SCAN": 2.73, "r²SCAN+rVV10": 2.78, "PBEsol": 3.07, "RPBE": 2.7}}}, "binding energy, eV": {"static": {"r²SCAN": 0.18, "r²SCAN+rVV10": 0.18, "PBEsol": 0.12, "RPBE": 0.19}, "with zero-point energies": {"r²SCAN": 0.19, "r²SCAN+rVV10": 0.19, "PBEsol": 0.13, "RPBE": 0.2}}, "agreement": "r²SCAN, r²SCAN+rVV10, PBEsol and RPBE put the static binding energy from 0.12 to 0.19 eV, a spread of 39% of r²SCAN's value.", "log₁₀ of the vacancies per host atom that would trap half of the guests": {"100 °C": {"r²SCAN": -2.8, "r²SCAN+rVV10": -2.8, "PBEsol": -1.9, "RPBE": -2.8}, "400 °C": {"r²SCAN": -1.6, "r²SCAN+rVV10": -1.6, "PBEsol": -1.1, "RPBE": -1.6}, "800 °C": {"r²SCAN": -1.1, "r²SCAN+rVV10": -1.1, "PBEsol": -0.7, "RPBE": -1.1}}, "in r²SCAN": {"form": "The guest is on a site of N, 0.03 Å from its centre. Site with no atom of its own within 0.7 Å: Ta (2.1 Å from the guest). An atom of N (3.9 Å from the guest) lies off the sites, or shares one.", "guest's nearest atoms' distances, Å": {"Ta": [2.11, 2.12, 2.13, 2.13, 2.23]}, "guest's Bader charge, e": -1.78, "guest's Bader volume, Å³": 12.6, "quanta of the guest's vibrations, meV": [56, 87, 89], "relaxation volume, Å³": -0.2, "strain energy of the fixed cell, eV": 0.0, "atoms around the guest (x y z from it, Å)": "Ta -0.81 1.48 -1.27; Ta 0.87 1.49 1.23; Ta 0.91 -1.49 1.21; Ta -0.87 -1.53 -1.21; Ta 1.82 -0.05 -1.29; N 0.01 3.04 0.00; N 2.68 -1.56 -0.01; N -2.69 -1.60 -0.16"}}}, "notes_on_the_results": {"doubts": ["This crystal has empty places, and in the lowest interstitial at least one of its atoms has left its own site, which may take a high barrier. The values assume that such an atom stays near, though it may go off altogether and leave the guest with a vacancy. By the quicker settings, the guest in the undisturbed crystal lies about 0.2 eV higher, and would have a higher solution energy, a stronger binding to vacancies and perhaps a lower barrier, by up to that much."]}, "run_times": ["a perfect crystal, relaxed in r²SCAN in VASP, 4 runs (1 to 9 atoms): 60 to 1,404 s each on 32 vCPUs (AMD EPYC, Intel Xeon).", "a perfect crystal, relaxed in PBEsol in VASP, 3 runs (1 to 9 atoms): 49 to 1,198 s each on 32 vCPUs (AMD EPYC, Intel Xeon).", "a perfect crystal, relaxed in RPBE in VASP, 3 runs (1 to 9 atoms): 35 to 1,016 s each on 32 vCPUs (AMD EPYC, Intel Xeon).", "a perfect crystal, relaxed in r²SCAN+rVV10 in VASP, 3 runs (1 to 9 atoms): 68 to 1,318 s each on 32 vCPUs (AMD EPYC).", "a reference gas, relaxed in r²SCAN in VASP, with its vibrations, 3 runs (2 to 5 atoms): 197 to 443 s each on 16 vCPUs (AMD EPYC).", "a reference gas, relaxed in PBEsol in VASP, with its vibrations, 3 runs (2 to 5 atoms): 131 to 223 s each on 16 vCPUs (AMD EPYC).", "a reference gas, relaxed in RPBE in VASP, with its vibrations, 3 runs (2 to 5 atoms): 90 to 269 s each on 16 vCPUs (AMD EPYC, Intel Xeon).", "a reference gas, relaxed in r²SCAN+rVV10 in VASP, with its vibrations, 3 runs (2 to 5 atoms): 550 to 2,214 s each on 16 vCPUs (AMD EPYC).", "single points in r²SCAN and r²SCAN+rVV10 in VASP, with Bader charges by critic2, and r²SCAN's levels on the fine mesh, 13 runs (107 to 109 atoms): 2,813 to 12,435 s each on 32 vCPUs (AMD EPYC, Intel Xeon).", "a PBEsol single point in VASP, on the coarse mesh, 13 runs (107 to 109 atoms): 613 to 1,016 s each on 16 vCPUs (AMD EPYC, Intel Xeon).", "a RPBE single point in VASP, on the coarse mesh, 13 runs (107 to 109 atoms): 564 to 1,140 s each on 16 vCPUs (AMD EPYC, Intel Xeon).", "a search for forms and paths with the learned potential PET-OMat-S 1.0, which only proposes structures (109 atoms): 1,367 s on 8 vCPUs (Intel Xeon).", "a search for forms and paths with the learned potential PET-MAD-S 1.6, which only proposes structures (109 atoms): 1,645 s on 8 vCPUs (AMD EPYC).", "the choice of the next runs, with any further paths from the learned potential PET-OMat-S 1.0, 12 runs: 2 to 214 s each on 4 vCPUs (AMD EPYC, Intel Xeon).", "a r²SCAN single point in VASP, to screen a proposed structure, 84 runs (107 to 109 atoms): 426 to 1,532 s each on 16 vCPUs (AMD EPYC, Intel Xeon).", "a r²SCAN relaxation in VASP, with the guest's force constants, 10 runs (108 to 109 atoms): 1,408 to 2,936 s each on 32 vCPUs (AMD EPYC, Intel Xeon).", "a r²SCAN search for a saddle in VASP, with the guest's force constants and a descent to its ends, 8 runs (109 atoms): 2,847 to 6,600 s each on 32 vCPUs (AMD EPYC, Intel Xeon).", "PBEsol single points in VASP, with and without spin, 4 runs (108 to 109 atoms): 1,349 to 1,532 s each on 16 vCPUs (AMD EPYC, Intel Xeon).", "a search for single sites' forms with the learned potential PET-MAD-S 1.6, which only proposes structures, 2 runs (107 atoms): 471 to 826 s each on 4 vCPUs (AMD EPYC).", "a search for single sites' forms with the learned potential PET-OMat-S 1.0, which only proposes structures, 2 runs (107 atoms): 535 to 599 s each on 4 vCPUs (AMD EPYC).", "a r²SCAN relaxation in VASP, 3 runs (107 atoms): 911 to 1,041 s each on 32 vCPUs (AMD EPYC).", "a search for the guest's forms at a vacancy with the learned potential PET-OMat-S 1.0, which only proposes structures, 4 runs (108 atoms): 138 to 252 s each on 8 vCPUs (AMD EPYC, Intel Xeon).", "a search for the guest's forms at a vacancy with the learned potential PET-MAD-S 1.6, which only proposes structures, 2 runs (108 atoms): 222 to 280 s each on 8 vCPUs (Intel Xeon)."]}